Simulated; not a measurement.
{"title": "Diffusion of In through Ti₂AlC, as an interstitial", "series": ["Guests in Ti₂AlC, between the sites", "In in conducting carbides, between the sites"], "method": "Plane-wave PAW DFT in our DFT code, in a neutral periodic cell of the ideal crystal, of fixed size, at 0 K, with no zero-point energy or spin–orbit coupling. The learned potential PET-OMat-S 1.0 proposed starting structures, and gives none of the values. r²SCAN relaxed them with quicker settings: a 2×2×2 k-mesh, a smearing of 0.2 eV, coarser grids, larger cores for a host's late metals, and plane waves that fade out around 390 eV. r²SCAN's energies are single points at those structures, on a 6×6×5 mesh (interpolated from a coarser one) with that cutoff at 390 eV and a search for lower electronic and magnetic states, and are extrapolated from a smearing of 0.1 eV to none. PBEsol, RPBE and optB86b-vdW gave single points on the coarse mesh, with spin only where r²SCAN has moments and with those structures stretched to each one's own lattice, and take r²SCAN's correction for the mesh.", "search": "The potential found 25 forms and tried 122 paths between them. r²SCAN then made 32 relaxations, screened the saddles that could matter by single points, and made 41 climbing-image elastic bands, from bent starts. No saddle's vibrations were calculated. The search lets the guest push out a host atom that stays near, but adds no other defect to the ideal crystal. This is diffusion through the perfect lattice, while in a real film grain boundaries are often much faster.", "definitions": "The migration barrier is the highest saddle of the lowest path found on which the guest can travel without end, over the defect's lowest form. The highest saddle over the guest's own element is the solution energy plus the barrier. The guest comes from body-centred tetragonal In. The host's formation energy takes its carbon from diamond. A relaxation volume is by how much the defect would swell the crystal at a fixed shape (which the bulk modulus also assumes), and directions are on the conventional cell's three axes.", "known_errors": "Interstitials' barriers in compounds haven't been checked against measurements. In tests, a final mesh 1.6 times as dense moved 9 barriers by 0.01 eV on average (0.4% of their size, and 0.03 eV at most), and 21 vacancies' formation energies by 0.03 eV on average (1.4% of their size, and 0.13 eV at most). Cells of twice the size moved 14 barriers by 0.09 eV on average (3.0% of their size, and 0.39 eV at most), and 12 vacancies' formation energies by 0.07 eV on average (2.3% of their size, and 0.29 eV at most). VASP in our DFT code's place moved 7 barriers by 0.01 eV on average (0.3% of their size, and 0.02 eV at most), and 4 vacancies' formation energies by 0.01 eV on average (0.3% of their size, and 0.02 eV at most). The search can miss a lower path or form. Of 53 routes that a test searched again, twice as hard and with other potentials, 4 ended with a saddle or a resting form over 0.1 eV lower, and 2 with one that much higher, by up to 23% of the barrier. ", "host": {"name": "Ti₂AlC", "structure": "layered MAX phase", "space_group": "P6_3/mmc (194)", "r²SCAN lattice constants, Å": [3.055, 3.055, 13.717], "r²SCAN bulk modulus, GPa": 147, "supercell": "128 sites, at least 12.22 Å from their images", "formation energy, eV per atom": {"r²SCAN": -0.83, "PBEsol": -0.77, "RPBE": -0.74, "optB86b-vdW": -0.77}, "r²SCAN mean Bader charges, e": {"Ti": 1.45, "Al": -0.82, "C": -2.07}}, "values": {"migration barrier, eV": {"r²SCAN": 0.78, "PBEsol": 0.74, "RPBE": 0.78, "optB86b-vdW": 0.77}, "solution energy, eV": {"r²SCAN": 0.81, "PBEsol": 0.85, "RPBE": 1.03, "optB86b-vdW": 0.87}, "highest saddle over the guest's own element, eV": {"r²SCAN": 1.58, "PBEsol": 1.59, "RPBE": 1.82, "optB86b-vdW": 1.64}, "directions": "That barrier is for travel within the (0 0 1) plane or any equivalent.", "migration barrier in all three dimensions (an upper bound), eV": {"r²SCAN": 9.51, "PBEsol": 9.16, "RPBE": 8.85, "optB86b-vdW": 9.01}, "agreement": "r²SCAN, PBEsol, RPBE and optB86b-vdW put the migration barrier from 0.74 to 0.78 eV, a spread of 5% of r²SCAN's value."}, "rates": {"about": "Each is log₁₀ of a rate in s⁻¹, as ν exp(−E/kT) with that functional's energy. ν is 2.5 THz, the frequency in a sine-shaped well of the limiting hop's r²SCAN height, length and mass. That leaves out the entropy and the number of equivalent hops, which can add two or more decades, and an error of 0.1 eV is 0.75 decades at 400 °C.", "one interstitial's passages over the highest saddle": {"100 °C": {"r²SCAN": 1.9, "PBEsol": 2.4, "RPBE": 1.8, "optB86b-vdW": 2.0}, "400 °C": {"r²SCAN": 6.6, "PBEsol": 6.8, "RPBE": 6.5, "optB86b-vdW": 6.6}, "800 °C": {"r²SCAN": 8.8, "PBEsol": 8.9, "RPBE": 8.7, "optB86b-vdW": 8.8}}}, "the lowest form, in r²SCAN": {"form": "The guest is on a site of Al, 0.04 Å from its centre. Empty or shared site: Al (3.1 Å from the guest). An atom of Al (3.5 Å from the guest) lies off the sites, 2.38 Å from an atom of Al. An atom of Al (3.8 Å from the guest) lies off the sites, 2.38 Å from an atom of Al.", "guest's nearest atoms' distances, Å": {"Ti": [2.89, 2.89, 2.9, 2.9, 2.92, 2.92], "Al": [3.05, 3.07, 3.07, 3.12, 3.2, 3.47]}, "guest's moment, μB": 0.0, "relaxation volume, Å³": 16.4, "atoms around the guest (x y z from it, Å)": "Ti -1.52 0.86 2.30; Ti -1.52 0.86 -2.30; Ti 0.04 -1.80 2.28; Ti 0.04 -1.80 -2.28; Ti 1.58 0.85 2.31; Ti 1.58 0.85 -2.31; Al 1.57 2.62 0.00; Al -3.07 -0.07 0.00; Al -1.51 2.68 0.00; Al 2.02 -2.38 0.00; Al 3.20 0.07 0.00; Al -0.09 -3.47 0.00"}, "the highest saddle, in r²SCAN": {"on a hop in which": "an atom of Al moves 2.17 Å, an atom of Al moves 1.85 Å, the guest moves 1.75 Å and an atom of Al moves 1.02 Å", "guest's nearest atoms' distances, Å": {"Al": [2.47, 2.48, 2.6], "Ti": [2.8, 2.8, 2.84, 2.84, 3.12, 3.12]}, "guest's moment, μB": 0.0, "relaxation volume, Å³": 18.5, "atoms around the guest (x y z from it, Å)": "Al 2.47 -0.08 0.00; Al -2.19 -1.17 0.00; Al -0.67 2.51 0.00; Ti -0.35 -1.54 2.32; Ti -0.35 -1.54 -2.32; Ti 1.23 1.18 2.28; Ti 1.23 1.18 -2.28; Ti -1.84 1.12 2.25; Ti -1.84 1.12 -2.25; Al -0.26 -3.35 0.00; C -0.31 0.26 3.42; C -0.31 0.26 -3.42"}, "path": {"about": "Energies here are r²SCAN's with the quicker settings, over form A, which is the lowest with the final ones. These hops can be repeated without end, and each round advances the guest by 2.65 Å along [1 -1 0] on average.", "forms": {"A": {"energy, eV": 0.0, "form": "The guest is on a site of Al, 0.04 Å from its centre. Empty or shared site: Al (3.1 Å from the guest). An atom of Al (3.5 Å from the guest) lies off the sites, 2.38 Å from an atom of Al. An atom of Al (3.8 Å from the guest) lies off the sites, 2.38 Å from an atom of Al."}, "B": {"energy, eV": 0.71, "form": "The guest lies off the sites, 1.75 Å from the nearest. Empty or shared sites: Al (1.8 Å from the guest), Al (1.8 Å from the guest), Al (1.8 Å from the guest). An atom of Al lies off the sites, 2.52 Å from the guest. An atom of Al lies off the sites, 2.51 Å from the guest. An atom of Al lies off the sites, 2.51 Å from the guest."}}, "hops": [{"from": "B", "to": "A", "in which": "an atom of Al moves 2.17 Å, an atom of Al moves 1.85 Å, the guest moves 1.75 Å and an atom of Al moves 1.02 Å", "top, eV": 0.78}, {"from": "A", "to": "A", "in which": "an atom of Al moves 2.06 Å, an atom of Al moves 1.73 Å and an atom of Al moves 1.71 Å", "top, eV": 0.42}, {"from": "A", "to": "B", "in which": "an atom of Al moves 2.17 Å, an atom of Al moves 1.85 Å, the guest moves 1.75 Å and an atom of Al moves 1.02 Å", "top, eV": 0.78}]}, "run_times": ["r²SCAN relaxation of the perfect supercell, in our DFT code (128 atoms): 74 s on 16 vCPUs (AMD EPYC).", "r²SCAN single points at the full cutoff, on the fine mesh with a search for lower electronic states, and on the coarse mesh, in our DFT code (128 atoms): 352 s on 32 vCPUs (AMD EPYC).", "single points in PBEsol, RPBE, optB86b-vdW, in our DFT code (128 atoms): 175 s on 8 vCPUs (AMD EPYC).", "relaxations of a reference crystal or molecule in each functional, in our DFT code, 10 runs (1 to 8 atoms): 4 to 49 s each on 8 vCPUs (AMD EPYC, Intel Xeon).", "a search for forms and paths with the learned potential PET-OMat-S 1.0, which only proposes structures (129 atoms): 2,957 s on 8 vCPUs (AMD EPYC).", "a stretch of the search for the lowest path, which is many r²SCAN relaxations and elastic bands, in our DFT code (129 atoms): 1,057 s on one H100.", "r²SCAN single points at the full cutoff, on the fine mesh with a search for lower electronic states, and on the coarse mesh, in our DFT code, 4 runs (129 atoms): 30 to 45 s each on one H100.", "single points in PBEsol, RPBE, optB86b-vdW, in our DFT code (129 atoms): 28 s on one H100."]}